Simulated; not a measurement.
{"series": "Pairs of Mg on a site of In with a defect on a site of In in bixbyite In2O3, at the charge -2", "what_changes": "the partner", "about": "These values are gathered from the members' own records, and the series may have further members that aren't given here. A pair of members is compared in the methods that have both. The methods disagree on it if two put it in opposite orders, each by more than any stated margin, and it's otherwise too close to tell if one is within that margin. Signs are counted likewise. A percentage is null where the mean size is within the margin. Agreement between methods doesn't show that they're right.", "quantities": [{"quantity": "the relaxation volume with the Fermi level tied to the valence band's edge, in Å³", "methods_and_checks": ["Plane-wave PAW DFT, from supercells' stresses, with each method on its own lattice. Against measurements, and as a share of their mean size, HSE06 missed the volumes of 12 dopants in Si, Ge, GaAs and diamond by 20% on average, the pressure shifts of 16 levels in Si, Ge, GaAs and InP by 19%, and the traceless dipoles of 6 defects in Si and diamond by 26%, with every clear sign right. Most of those levels' shifts are largely the band's own. No other host was checked, and so no oxide or nitride."], "members": [{"member": "Mg on a site of In", "note": "In the search this pair lay above its separated parts at every Fermi level, so it isn't bound, and would last only while they can't move.", "HSE06": -6.2, "DD-r²SCAN": -6.2, "r²SCAN": -7.2}, {"member": "Zn on a site of In", "note": "In the search this pair lay above its separated parts at every Fermi level, so it isn't bound, and would last only while they can't move.", "HSE06": -5.7, "DD-r²SCAN": -6.0, "r²SCAN": -7.0}], "agreement": {"margin": 0.7, "all methods": {"on_each_member's_sign": {"agree": 2, "disagree": 0}, "on_each_pair's_order": {"agree": 0, "disagree": 0, "too_close_to_tell": 1}}, "DD-r²SCAN against HSE06": {"on_each_member's_sign": {"agree": 2, "disagree": 0}, "on_each_pair's_order": {"agree": 0, "disagree": 0, "too_close_to_tell": 1}, "mean_difference": -0.15, "mean_absolute_difference_as_percent_of_the_mean_size": 2.5, "mean_absolute_difference_in_changes_between_members_as_percent_of_their_mean_size": null}, "r²SCAN against HSE06": {"on_each_member's_sign": {"agree": 2, "disagree": 0}, "on_each_pair's_order": {"agree": 0, "disagree": 0, "too_close_to_tell": 1}, "mean_difference": -1.15, "mean_absolute_difference_as_percent_of_the_mean_size": 19.3, "mean_absolute_difference_in_changes_between_members_as_percent_of_their_mean_size": null}}}]}